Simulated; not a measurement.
{"title": "Ordered monolayers of R–SO₃H (R = octadecyl) on bare monoclinic ZrO₂(001)", "method": "Plane-wave PAW DFT in VASP 6.6.1, at 0 K with no vibrations. rev-vdW-DF2 relaxed the structures, and r²SCAN+rVV10, optB88-vdW and BEEF-vdW are single points on those. The three vdW-DFs use VASP's recommended PAW datasets at 500 eV, and r²SCAN+rVV10 harder ones at 600 eV. The single points have real-space projectors, a dipole correction and on a metal a finer mesh of k-points than the relaxations. Smearing is Gaussian, of 0.15 eV on a metal and otherwise 0.03, and energies are extrapolated to none. At each density, rigid molecules with extended chains were packed from random starts, the learned potential PET-MAD-S with D3 relaxed and varied the best of those, and DFT relaxed the lowest few. The free molecule is the lowest of up to four conformers, with its chain extended. A second search on the potential began from the lowest arrangements of the heads and their protons that it had found with ethyl tails.", "known_errors": "This kind of calculation missed our marks against measured monolayers, each of which was compared at its measured density, or else at the one with the lowest energy per molecule. For 33 layers the change of work function was off by 0.5 to 0.6 eV (69 to 87%, by the functional), mostly too negative, which is about as poor as guessing one value. Only 8 of those were measured from a clean face, and there rev-vdW-DF2 was off by 0.4 eV (56%). The tilts of 22 were off by 23° (109%), mostly too large. The thicknesses of 13 were off by 18%, and the densities of 18 by 19%, both mostly too small. The energies are unchecked. A second, harder search of 55 random layers found a packing over 0.1 eV lower for 3 of them, by up to 0.3 eV (16%). It moved their changes of work function, which depend strongly on the packing, by about 0.14 eV (12%) on average, and by up to 1.6 eV. Finer k-points moved 16 layers' energies by at most 0.02 eV (0.3% on average). The layer is a perfect crystal with at most three molecules in its cell, on a flat face. So small a cell can space the heads unevenly, which overstates a layer's crowding. A real layer has disordered chains, domains and pinholes, and may rebuild the face, as thiolates do on Cu, Ag and Au by binding adatoms. The search started from the stated form of the head, with acidic protons free to move, so another form may be lower. No barrier to forming the layer, or to its falling apart, was calculated. The energies leave out the entropy that a gas loses on binding, and any solvent, so they don't by themselves say which density forms. ", "face": {"name": "bare monoclinic ZrO₂(001)", "made": "The slab was cut from the bulk crystal, with 4 trilayers, of which the lowest is held. Its back is bare and relaxed. It keeps the lattice constants of r²SCAN+rVV10, and was relaxed again in each layer's own cell.", "reference": "In some cells the clean face takes another form, which in rev-vdW-DF2 lowers its energy by 0.14 eV per nm², and changes its work function by +0.34 eV. The energies and changes of work function all count from that form, whose gain per area and vacuum level are from runs in one such cell."}, "molecule": {"formula": "C₁₈H₃₈O₃S", "smiles": "OS(=O)(=O)CCCCCCCCCCCCCCCCCC", "R": "octadecyl"}, "equation": "R–SO₃H → RSO₃* + H*", "notation": "* marks what is on the face, and a negative energy is downhill from the clean face and the gas. The H* is on one of the face's anions. A tilt is from the face's normal, and the thickness runs from the clean face's highest atom to each molecule's highest, both other than H, and is averaged over the cell's molecules. The change of work function is that of the vacuum level over the face, against that under the slab. It leaves out band bending.", "layers": [{"molecules_per_nm²": 3.73, "area_per_molecule_Å²": 26.8, "molecules_in_the_cell": 1, "k_points": "3×3", "energy_of_the_equation_per_molecule_eV": {"rev-vdW-DF2": -4.15, "r²SCAN+rVV10": -4.45, "optB88-vdW": -4.97, "BEEF-vdW": -3.25}, "energy_per_area_in_rev-vdW-DF2_eV_per_nm²": -15.5, "change_of_work_function_eV": {"rev-vdW-DF2": -1.27, "r²SCAN+rVV10": -1.29, "optB88-vdW": -1.28, "BEEF-vdW": -1.2}, "tilt_of_each_tail_degrees": [50], "thickness_Å": 17.0, "gauche_bonds_within_the_cell's_tails": 0, "each_molecule's_bonds_to_the_face_Å": ["O–Zr 2.34, O–Zr 2.36, O–Zr 2.47"], "packings_relaxed_with_the_potential": 240, "DFT's_other_packings_above_it_eV_per_molecule": [0.01, 0.1]}, {"molecules_per_nm²": 2.48, "area_per_molecule_Å²": 40.2, "molecules_in_the_cell": 2, "k_points": "2×3", "energy_of_the_equation_per_molecule_eV": {"rev-vdW-DF2": -4.06, "r²SCAN+rVV10": -4.34, "optB88-vdW": -4.81, "BEEF-vdW": -3.45}, "energy_per_area_in_rev-vdW-DF2_eV_per_nm²": -10.1, "change_of_work_function_eV": {"rev-vdW-DF2": -1.37, "r²SCAN+rVV10": -1.36, "optB88-vdW": -1.37, "BEEF-vdW": -1.3}, "tilt_of_each_tail_degrees": [62, 63], "thickness_Å": 12.9, "gauche_bonds_within_the_cell's_tails": 0, "each_molecule's_bonds_to_the_face_Å": ["O–Zr 2.17, O–Zr 2.34", "O–Zr 2.14, O–Zr 2.27"], "packings_relaxed_with_the_potential": 476, "DFT's_other_packings_above_it_eV_per_molecule": [0.05, 0.13, 0.17, 0.19], "notes_on_the_results": {"doubts": ["One of the face's O has moved by 2.2 Å under the layer, and the values include that change of the face."]}}], "between_the_densities": {"molecules_per_nm²_with_the_lowest_energy_per_molecule": {"rev-vdW-DF2": 3.73, "r²SCAN+rVV10": 3.73, "optB88-vdW": 3.73, "BEEF-vdW": 2.48}, "one_density_is_within_0.05_eV_of_the_lowest_in_every_method": false, "energy_of_each_added_molecule_eV": {"from 2.48 to 3.73 per nm²": {"rev-vdW-DF2": -4.3, "r²SCAN+rVV10": -4.7, "optB88-vdW": -5.3, "BEEF-vdW": -2.8}}, "note": "An added molecule's energy is a small difference between two layers, which magnifies their errors several times."}, "structure_of_one_layer": {"molecules_per_nm²": 3.73, "cell_Å": [[5.128, 0.0, 0.0], [0.0, 5.232, 0.0], [0.0, 0.0, 54.0]], "atoms_Å": ["O 4.07 3.73 1.00 held", "O 1.31 1.07 1.24 held", "Zr 2.83 5.00 1.90 held", "Zr 0.12 2.43 2.08 held", "O 1.55 3.73 2.69 held", "O 3.70 1.30 2.99 held", "O 3.97 3.98 3.60", "O 0.92 1.59 4.00", "Zr 2.51 2.83 4.51", "Zr 4.82 0.21 4.83", "O 1.27 4.19 5.34", "O 3.25 1.30 5.77", "O 3.65 3.88 6.22", "O 0.49 0.98 6.72", "Zr 2.12 4.99 7.18", "Zr 4.38 2.38 7.51", "O 0.90 3.57 7.99", "O 2.83 1.32 8.43", "O 3.26 3.98 8.90", "O 0.05 1.58 9.40", "Zr 1.69 2.76 9.84", "Zr 4.07 0.14 10.23", "O 0.57 4.24 10.65", "O 2.24 0.97 10.95", "O -1.97 3.47 11.52", "S -1.29 2.69 12.66", "O -0.43 3.56 13.45", "O -0.58 1.51 12.10", "C -2.63 2.13 13.68", "C -2.19 1.18 14.79", "C -3.43 0.51 15.40", "C -3.11 -0.47 16.52", "C -4.35 -1.20 17.03", "C -4.07 -2.18 18.17", "C -5.32 -2.92 18.66", "C -5.03 -3.89 19.81", "C -6.27 -4.63 20.30", "C -5.99 -5.60 21.45", "C -7.22 -6.35 21.94", "C -6.93 -7.31 23.09", "C -8.16 -8.06 23.59", "C -7.88 -9.02 24.74", "C -9.12 -9.76 25.23", "C -8.85 -10.72 26.39", "C -10.11 -11.44 26.87", "C -9.85 -12.40 28.03", "H -3.34 1.63 13.00", "H -3.10 3.05 14.06", "H -1.62 1.73 15.57", "H -1.52 0.40 14.38", "H -3.97 -0.02 14.59", "H -4.12 1.28 15.77", "H -2.36 -1.21 16.17", "H -2.63 0.07 17.36", "H -5.10 -0.46 17.37", "H -4.83 -1.74 16.19", "H -3.31 -2.91 17.85", "H -3.62 -1.63 19.02", "H -5.76 -3.48 17.81", "H -6.08 -2.18 18.98", "H -4.59 -3.33 20.66", "H -4.26 -4.62 19.50", "H -6.72 -5.20 19.45", "H -7.05 -3.90 20.61", "H -5.21 -6.32 21.13", "H -5.54 -5.03 22.29", "H -7.66 -6.92 21.09", "H -8.00 -5.63 22.25", "H -6.15 -8.04 22.78", "H -6.48 -6.74 23.93", "H -8.61 -8.63 22.75", "H -8.94 -7.33 23.90", "H -7.11 -9.75 24.43", "H -7.43 -8.45 25.59", "H -9.56 -10.33 24.39", "H -9.89 -9.02 25.53", "H -8.41 -10.15 27.24", "H -8.09 -11.46 26.09", "H -10.87 -10.69 27.17", "H -10.55 -11.99 26.03", "H -9.47 -11.86 28.92", "H -9.09 -13.15 27.76", "H -10.76 -12.93 28.33", "H 1.54 0.22 10.97"]}, "run_times": ["rev-vdW-DF2 relaxation of a molecule in VASP, with the learned potential PET-MAD-S choosing the steps, 3 runs (60 atoms): 833 to 1,070 s each on 32 vCPUs (AMD EPYC).", "single points of a molecule in VASP, in rev-vdW-DF2, optB88-vdW, BEEF-vdW (60 atoms): 626 s on 32 vCPUs (AMD EPYC).", "single points of a molecule in VASP, in r²SCAN+rVV10 (60 atoms): 760 s on 32 vCPUs (AMD EPYC).", "search over packings with the learned potential PET-MAD-S and D3, 6 runs (36 to 84 atoms): 143 to 738 s each on 16 vCPUs (AMD EPYC, Intel Xeon).", "rev-vdW-DF2 relaxation in VASP, with the learned potential PET-MAD-S choosing the steps, 10 runs (72 to 192 atoms): 506 to 5,159 s each on 32 vCPUs (AMD EPYC, Intel Xeon).", "rev-vdW-DF2 relaxation in VASP, with the learned potential PET-MAD-S choosing the steps, 2 runs (24 atoms): 331 to 493 s each on 16 vCPUs (AMD EPYC, Intel Xeon).", "single points in VASP, in rev-vdW-DF2, optB88-vdW, BEEF-vdW, 3 runs (72 to 192 atoms): 346 to 2,667 s each on 32 vCPUs (AMD EPYC).", "single points in VASP, in r²SCAN+rVV10, 4 runs (24 to 192 atoms): 242 to 9,208 s each on 32 vCPUs (AMD EPYC, Intel Xeon).", "single points in VASP, in rev-vdW-DF2, with spin, 2 runs (84 to 192 atoms): 418 to 2,589 s each on 32 vCPUs (AMD EPYC).", "single points in VASP, in rev-vdW-DF2, optB88-vdW, BEEF-vdW (24 atoms): 437 s on 16 vCPUs (Intel Xeon).", "search over packings with the learned potential PET-MAD-S and D3, 7 runs (96 to 192 atoms): 845 to 2,343 s each on 32 vCPUs (AMD EPYC, Intel Xeon)."]}